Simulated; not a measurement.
{"formula": "RaGa2SiS6", "space_group": "P1", "property": "Bader charges", "method": {"name": "r²SCAN, with Bader's analysis of the density", "program": "our DFT code", "known_error": "In our tests on over 100 crystals, our DFT code's and VASP's mean charges of an element differed by 0.01 e in the median, and by about 0.3 e at most, in perchlorates, where our DFT code's match a calculation with all the electrons."}, "notes": ["Sites are numbered by element in the order of the structure's list, and are given only where an element's atoms differ by 0.05 e or more.", "A Bader charge is not an oxidation state: in a salt it's usually smaller, and in an alloy it also counts how the atoms share the space.", "Our own script averages the atoms' charges, and gives any maximum of the density on a bond between two like atoms of a non-metal or metalloid to those atoms.", "The values leave out spin–orbit coupling.", "The remaining notes are on the crystal's structure and ground state.", "Nearly all the compounds of Ra from which the hull is built are copies of like elements' compounds, so a missing competing phase is likelier than usual.", "The gap in r²SCAN is typically 20 to 30% too narrow, by our tests."], "structure": {"cell": {"a": 6.228, "b": 6.292, "c": 6.444, "alpha": 99.58, "beta": 103.38, "gamma": 98.5}, "sites": [["Ra", "1a", 0, 0, 0], ["Ga", "1a", 0.5281, 0.3821, 0.8144], ["Ga", "1a", 0.7871, 0.5234, 0.4082], ["Si", "1a", 0.3712, 0.8065, 0.5467], ["S", "1a", 0.113, 0.5873, 0.2927], ["S", "1a", 0.2489, 0.1081, 0.575], ["S", "1a", 0.4212, 0.7179, 0.856], ["S", "1a", 0.5669, 0.2576, 0.1287], ["S", "1a", 0.6758, 0.8557, 0.4517], ["S", "1a", 0.8633, 0.4341, 0.7385]], "relaxed_in": "r²SCAN", "starting_structure": "a guess, made by putting other elements into another crystal's structure, with its cell estimated from like compounds, by learned potentials and a fit to DFT's volumes"}, "values": {"mean_charges_e": {"Ra": 1.62, "Ga": 1.31, "Si": 2.69, "S": -1.15}, "charges_of_unlike_sites_e": {"S1": -1.24, "S2": -1.23, "S3": -1.23, "S4": -1.01, "S5": -1.22, "S6": -0.99}, "mean_basin_volumes_Å3": {"Ra": 31.8, "Ga": 12.4, "Si": 5.7, "S": 29.2}}, "ground_state": {"method": "r²SCAN", "program": "our DFT code", "energy_above_hull_meV_per_atom": 0, "magnetic_order": "none"}, "run_times": {"this_property": ["Our DFT code, r²SCAN single point with Bader charges (10 atoms, 180 k-points): 24 s on 16 vCPUs (Intel Xeon)."]}}